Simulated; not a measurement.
{"formula": "AgRhGeS4", "space_group": "Imma", "property": "phonon spectrum", "method": {"name": "harmonic phonons by finite displacements in r²SCAN", "program": "The DFT code for the forces and phonopy 4.13 for the interpolation, with our own scripts for the force constants and sums", "known_error": "In our tests of r²SCAN on insulators without moments, the highest optical frequency at Γ, without any longitudinal shift, was typically 1.3% from the measured one (91 crystals) and the entropy at 298 K 1.2% (62), with nine in ten within about 6 and 4%, but one soft polar mode was 30% too low."}, "notes": ["The force constants are from frozen waves at 5 distinct wavevectors, on a superlattice that is at least 14 Å across.", "The LO–TO splitting is from Born charges and ε∞ found by perturbation theory with r²SCAN.", "The sums over the modes are given whether or not the crystal survives to each temperature, and leave out anharmonicity and thermal expansion.", "An instability between the calculated wavevectors could be missed, as could a weak one to a uniform strain.", "The Debye temperature is that of a Debye spectrum with the same mean frequency, and can lie far from the usual one, which rests on the sound waves.", "The dispersion's lines are in the reciprocal axes of the conventional cell, and run from Γ up to the wave that doubles the primitive cell. A point with * is interpolated, which is least sure for the lowest branches, and can make a real mode imaginary. At ζ = 0 the longitudinal modes have their shift for that direction.", "Wavevectors q are in the reciprocal axes of the conventional cell.", "The remaining notes are on the crystal's structure and ground state.", "r²SCAN puts Cu's and Ag's filled d levels too high, so such a compound's gap is typically 0.6 to 1.1 eV too narrow, and can close."], "values": {"has_imaginary_modes": false, "highest_frequency_cm-1": 410, "optical_frequencies_at_gamma_cm-1": [82, 83, 86, 91, 92, 94, 98, 113, 123, 160, 183, 189, 203, 211, 216, 238, 238, 256, 266, 273, 281, 282, 283, 284, 285, 291, 298, 302, 304, 305, 312, 344, 346, 355, 365, 366, 374, 402, 410], "frequencies_at_zone_boundary_cm-1": {"q = (1/2, 0, 1/2)": [49, 51, 70, 73, 86, 90, 100, 103, 112, 136, 143, 143, 159, 164, 180, 191, 199, 224, 235, 243, 259, 262, 276, 281, 283, 290, 290, 290, 296, 302, 303, 304, 310, 315, 339, 347, 347, 352, 358, 379, 395, 401], "q = (0, 1/2, 1/2)": [50, 55, 73, 76, 82, 89, 94, 98, 103, 123, 145, 148, 154, 170, 180, 185, 192, 210, 230, 234, 257, 267, 269, 277, 281, 284, 292, 293, 300, 304, 305, 311, 325, 333, 339, 342, 352, 354, 362, 372, 399, 400], "q = (1/2, 1/2, 0)": [65, 65, 70, 70, 89, 89, 109, 109, 141, 141, 145, 145, 156, 156, 166, 166, 209, 209, 235, 235, 259, 259, 278, 278, 281, 281, 289, 289, 298, 298, 310, 310, 329, 329, 335, 335, 356, 356, 361, 361, 397, 397], "q = (0, 0, 1)": [66, 67, 71, 73, 87, 91, 101, 106, 112, 151, 151, 153, 159, 160, 162, 173, 208, 212, 224, 245, 252, 275, 278, 288, 288, 291, 296, 299, 300, 302, 302, 304, 316, 318, 335, 346, 348, 351, 364, 368, 391, 395]}, "dispersion_cm-1": {"(ζ, 0, 0)": {"ζ = 0": [0, 0, 0, 82, 83, 86, 91, 94, 95, 98, 117, 123, 160, 183, 203, 211, 215, 216, 238, 248, 256, 266, 273, 281, 282, 283, 284, 285, 291, 298, 302, 304, 312, 312, 344, 346, 355, 365, 366, 375, 402, 410], "ζ = 1/2*": [47, 61, 69, 76, 88, 89, 102, 112, 121, 122, 129, 148, 149, 166, 190, 192, 202, 225, 231, 239, 259, 269, 276, 282, 282, 289, 290, 293, 295, 301, 304, 306, 307, 313, 340, 342, 345, 355, 367, 372, 395, 401], "ζ = 1": [66, 67, 71, 73, 87, 91, 101, 106, 112, 151, 151, 153, 159, 160, 162, 173, 208, 212, 224, 245, 252, 275, 278, 288, 288, 291, 296, 299, 300, 302, 302, 304, 316, 318, 335, 346, 348, 351, 364, 368, 391, 395]}, "(0, ζ, 0)": {"ζ = 0": [0, 0, 0, 82, 83, 86, 91, 92, 94, 98, 113, 124, 160, 183, 189, 203, 211, 218, 238, 238, 256, 266, 281, 282, 282, 283, 284, 285, 291, 298, 302, 304, 305, 314, 344, 346, 360, 365, 366, 374, 402, 410], "ζ = 1/2*": [52, 64, 72, 73, 85, 86, 95, 106, 111, 121, 127, 149, 152, 162, 182, 187, 203, 209, 226, 245, 245, 273, 277, 280, 282, 284, 286, 290, 294, 305, 307, 309, 327, 327, 339, 350, 354, 355, 361, 367, 397, 401], "ζ = 1": [66, 67, 71, 73, 87, 91, 101, 106, 112, 151, 151, 153, 159, 160, 162, 173, 208, 212, 224, 245, 252, 275, 278, 288, 288, 291, 296, 299, 300, 302, 302, 304, 316, 318, 335, 346, 348, 351, 364, 368, 391, 395]}, "(0, 0, ζ)": {"ζ = 0": [0, 0, 0, 82, 83, 86, 91, 92, 94, 98, 113, 123, 160, 186, 189, 210, 211, 216, 238, 238, 264, 266, 273, 281, 282, 283, 284, 288, 291, 298, 302, 305, 307, 312, 344, 346, 355, 366, 366, 374, 402, 410], "ζ = 1/2*": [47, 48, 74, 78, 79, 85, 97, 102, 104, 105, 123, 130, 161, 180, 180, 198, 210, 221, 223, 242, 261, 269, 273, 284, 286, 286, 289, 294, 297, 302, 304, 305, 308, 309, 346, 347, 349, 358, 365, 371, 397, 405], "ζ = 1": [66, 67, 71, 73, 87, 91, 101, 106, 112, 151, 151, 153, 159, 160, 162, 173, 208, 212, 224, 245, 252, 275, 278, 288, 288, 291, 296, 299, 300, 302, 302, 304, 316, 318, 335, 346, 348, 351, 364, 368, 391, 395]}}, "density_of_states": {"bin_width_cm-1": 25, "percent_of_modes": [0, 1, 7, 7, 7, 6, 5, 5, 5, 5, 6, 16, 10, 8, 8, 4, 1]}, "mean_frequency_cm-1": 232, "mean_frequency_by_element_cm-1": {"Ag": 93, "Rh": 203, "Ge": 173, "S": 288}, "debye_temperature_of_the_mean_frequency_K": 444, "widest_gap_cm-1": 12, "branch_groups": [{"branches": 40, "range_cm-1": [0, 379], "kinetic_energy_percent": {"S": 55, "Rh": 15, "Ag": 15, "Ge": 15}}, {"branches": 2, "range_cm-1": [391, 410], "kinetic_energy_percent": {"S": 97}}], "zero_point_energy_meV_per_atom": 43.1, "vibrational_free_energy_meV_per_atom": {"50 K": 43, "100 K": 40, "200 K": 26, "298 K": 3, "600 K": -110, "1000 K": -318}, "vibrational_entropy_J_per_K_mol_atoms": {"50 K": 2.4, "100 K": 7.8, "200 K": 18.7, "298 K": 27.1, "600 K": 43.4, "1000 K": 55.9}, "isochoric_heat_capacity_J_per_K_mol_atoms": {"50 K": 4.7, "100 K": 11.6, "200 K": 19.4, "298 K": 22.2, "600 K": 24.2, "1000 K": 24.7}, "isochoric_specific_heat_at_298_K_J_per_g_K": 0.377, "mean_on_site_force_constant_N_per_m": {"Ag": 70, "Rh": 291, "Ge": 151, "S": 168}, "rms_displacement_along_one_axis_at_298_K_Å": {"Ag": 0.107, "Rh": 0.065, "Ge": 0.083, "S": 0.078}, "rms_displacement_along_one_axis_at_0_K_Å": {"Ag": 0.044, "Rh": 0.032, "Ge": 0.041, "S": 0.046}, "rms_displacement_by_axis_at_298_K_Å": {"Ag": {"a": 0.104, "b": 0.11, "c": 0.108}, "Rh": {"a": 0.066, "b": 0.065, "c": 0.064}, "Ge": {"a": 0.081, "b": 0.092, "c": 0.075}, "S": {"a": 0.08, "b": 0.078, "c": 0.077}}}, "structure": {"cell": {"a": 7.206, "b": 7.272, "c": 10.053}, "sites": [["Ag", "4e", 0, 0.25, 0.6177], ["Rh", "4a", 0, 0, 0], ["Ge", "4c", 0.25, 0.25, 0.25], ["S", "8h", 0, 0.0218, 0.2357], ["S", "8i", 0.2136, 0.25, 0.0132]], "relaxed_in": "r²SCAN", "starting_structure": "a guess, made by putting other elements into another crystal's structure, and relaxing or resizing it with learned potentials"}, "ground_state": {"method": "r²SCAN", "program": "dft", "energy_above_hull_meV_per_atom": 0, "magnetic_order": "none"}, "notes_on_the_results": {"notes": ["The optical frequencies at Γ are without the shift of the longitudinal modes, which takes none above the highest.", "The zone's boundary is listed only where a wave doubles the cell. The softest mode there has 44% of its kinetic energy on Ag, 21% on S, 20% on Rh and 16% on Ge, and moves the atoms mostly along b."]}, "run_times": {"this_property": ["r²SCAN single point (14 atoms, 128 k-points): 29 s on 4 vCPUs (AMD EPYC).", "r²SCAN single point, 65 runs: from 10 s (14 atoms, 128 k-points) to 49 s (28 atoms, 64 k-points) on 16 vCPUs, summing to 28 min.", "r²SCAN DFPT permittivity and Born charges with their ground state (14 atoms, 108 k-points, further k-points of its own for the field's response): 45 s on 16 vCPUs (AMD EPYC).", "phonopy, phonon spectrum and thermal properties from given force constants (14 atoms): 4 s on 4 vCPUs (AMD EPYC).", "phonopy, phonon density of states from given force constants (14 atoms): 3 s on 4 vCPUs (AMD EPYC).", "phonopy, phonon dispersion from given force constants (14 atoms): 1 s on 4 vCPUs (AMD EPYC).", "Together these used 7.6 vCPU-hours."]}}